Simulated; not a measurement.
{"film": "amorphous In–Zn oxide (In:Zn = 2:1)", "defect": "one added Cl", "series": "Added Cl atoms in amorphous In–Zn oxide (In:Zn = 2:1), from site to site", "method": "Plane-wave PAW DFT in our DFT code, at the one k-point (¼, ¼, ¼) and at the film's own fixed lattice. r²SCAN found the structures, with the middle of a smooth cutoff at 330 eV in the searches and then at 540 eV. HSE06, DD-PBE0 and HISS are single points at those structures, at 510 eV. DD-PBE0 has 1/ε∞ = 0.246 of exact exchange, by the film's calculated ε∞, and HISS is a double range-separated hybrid. An even number of electrons was relaxed without spin, and then tested for a lower magnetic state in r²SCAN, but not in the hybrids. \"HSE06, relaxed\" is no single point, but has each structure converged again in HSE06. At each charge DFT relaxed starting structures about the site. Where a first round of those gave a form of the wanted sort, with an even number of electrons, a learned potential proposed more. The lowest form of that sort was taken, which needn't be the lowest in the cell. Where hops were searched, it then settled, step by step, into any lower minimum that it reaches with its charge kept, either over less than 0.2 eV or, if that minimum is no hop away, by a way no higher than its lowest hop. The film wasn't annealed about it. Only the ion Cl⁻ was searched, between the film's atoms or in the place of an O that it pushes out. The first starts lay within about 3.5 Å of the chosen O, and were followed wherever they relaxed to. A hop moves the defect by over 1.5 Å, or changes which anions are bonded to each other. It keeps its charge all the way, and in r²SCAN has a barrier back of at least 0.15 eV. Ways on which the charge leaves for a band weren't aimed at, and don't count. A move of under 2.5 Å counts only if the ion both loses a metal and gains one. Changing places with an O was hardly searched. A hop may only cross the void that it's in, and leaving that can take several times as much, so the lowest doesn't show how mobile it is. A hop's barrier is r²SCAN's highest saddle over the start, with no zero-point energy or correction for images. Where it has several, those within 0.1 eV of that one were tested too, and some lower ones, as where its prefactor is large. Its rate adds the waiting time over any of them that lengthens the wait by a quarter or more in some method. An untested one may still be the slowest. A rate is along that one way, and counts no time in any minimum but the start. A hop's end may fall further. A single hop may be undone, so these aren't the activation energies of diffusion. Climbing-image nudged elastic bands (NEBs) ran towards the likeliest neighbouring minima. A saddle was sought at each hump, and any that converged was relaxed down both sides, until saddles, or NEBs with no hump, joined the two ends, or a few rounds had run. The lowest hops found are given, with each sort of end in turn. Rates are from harmonic transition-state theory with quantum modes and no thermal expansion, times Skodje and Truhlar's tunnelling factor for a parabolic barrier. A prefactor is one saddle's rate divided by exp(−barrier/kT), so it includes the zero-point energy, which the barrier leaves out. Every method's rate has r²SCAN's prefactor, in which any other mode within 15 cm⁻¹ of zero counts as 15. The modes are the whole cell's, at the lower cutoff. Structures and charges are r²SCAN's. A way that was still unjoined after a few rounds of NEBs was dropped, unless those put it under every joined hop, in which case more were run. In, Ga and Zn count as bonded to O, F or N within 2.65, 2.35 and 2.5 Å, and to Cl within 0.35 more. Two anions are bonded within 2.1 Å, or 2.3 with Cl. A metal's count of O leaves out an added O₂. Its bond to O is broken or made if it passes that length by 0.15 Å on both sides.", "film's_making": "The film is modelled by 8 cubic, periodic and stoichiometric cells of 168 atoms, with no surface and no hydrogen of their own. A learned potential cooled each from a melt, at 30 K/ps from 1,900 to 700 K, at no pressure. Most compositions were cooled more slowly, but those like this one then tend to crystallise. r²SCAN relaxed the cells to zero pressure, though a cube keeps a shear stress of about 1 GPa, and aged them: it put a vacancy (neutral, and +2) or a proton at each O, or a hydride beside each metal atom, relaxed, undid that and relaxed again, and kept any form that was over 0.04 eV lower with no O–O or metal–metal bond. A wider search can still find lower ones. A sputtered or ALD film isn't made so, and its structure may differ.", "known_errors": "At 14 sites of seven such defects in two compositions, r²SCAN's search was repeated with about twice the starts and paths. Two, of F and Cl in an O's place, found lower starts and hadn't ended. Of the others' 14 lowest barriers, eight stayed within 0.05 eV, and six fell, by 3 to 23%, so a lower hop is often missed. Converged again in cells four times as large, in r²SCAN at the lower cutoff, 13 barriers moved by 0.06 eV (root mean square; 4% of their mean), and one of them by about 20%. Another, which moves 26 atoms, didn't converge there. At the same structures, 94 r²SCAN barriers, none of them O₂'s, differed in VASP by 0.05 eV (root mean square; 4% of their mean), and the oxide ion's by 9%. Against the RPA at the same structures, 131 barriers of F, Cl, N₂ and the oxide ion differed by 8% in r²SCAN, 4% in HSE06, 5% in DD-PBE0 and 14% in HISS (root mean squares, over their mean of 1.3 eV). These defects' prefactors weren't tested, and nor was the harmonic approximation.", "lab_check": "We know of no measured barrier or rate that is surely this defect's, so these values are unchecked.", "cell": {"atoms": "In48 Zn24 O96", "side_Å": 13.01, "film's_density_g/cm³": 6.48}, "site": "cell 7, site 147, an O that was chosen at random, apart from its cell's others", "charges": [{"charge": "−1", "start": {"it_is": "a chloride ion", "its_anions": [{"atom": "Cl", "its_metals_(and_how_many_O_each_has)": "Zn at 2.40 Å (3 O), In at 2.62 Å (5 O), In at 2.68 Å (5 O)", "Bader_charge_e": -0.66}]}, "search": "63 relaxations at neighbouring places, 89 NEBs and 51 saddles, some of which may be the same", "hops": [{"hop": "Cl moves to another place", "its_move_Å": 2.14, "its_metals": {"kept": "none", "lost": "In2Zn", "gained": "InZn"}, "saddles_on_the_way": 7, "at_the_highest": "a rearrangement on the way", "film's_change": {"furthest_move": "O by 2.51 Å", "move_over_0.5_Å": "21 O, 1 Cl, 7 Zn and 7 In", "bonds_broken": "15 In–O and 8 Zn–O", "bonds_made": "14 In–O and 13 Zn–O"}, "saddle": {"its_unstable_mode_moves_most": "O", "its_anions": [{"atom": "Cl", "its_metals_(and_how_many_O_each_has)": "Zn at 2.40 Å (4 O), In at 2.68 Å (4 O)", "Bader_charge_e": -0.7}], "moving_O's_metals": "Zn at 1.90 Å (4 O), In at 2.01 Å (5 O), Zn at 2.37 Å (5 O)", "atoms_within_3.5_Å_of_the_moving_O_xyz": "O 0.00 0.00 0.00; Zn 1.88 -0.13 -0.28; In -1.80 0.86 0.20; Zn 0.40 0.45 2.30; O -0.56 2.06 1.58; O 1.63 -2.11 -0.20; In 0.07 1.13 -2.52; O -0.93 2.48 -1.17; Cl -1.38 -1.88 -1.79; O 2.01 0.40 -2.19; O 1.17 -1.25 2.88; O -2.75 0.30 1.99; O 3.31 0.73 0.58; Zn -0.04 3.43 0.33", "imaginary_wavenumber_cm⁻¹": 192}, "end": {"it_is": "a chloride ion", "its_anions": [{"atom": "Cl", "its_metals_(and_how_many_O_each_has)": "Zn at 2.47 Å (4 O), In at 2.72 Å (4 O)", "Bader_charge_e": -0.7}]}, "end_over_the_start_eV": {"r²SCAN": 0.7, "HSE06": 0.45, "DD-PBE0": 0.46, "HISS": 0.19}, "barrier_eV": {"r²SCAN": 0.98, "HSE06": 0.78, "DD-PBE0": 0.79, "HISS": 0.57, "HSE06, relaxed": 0.78}, "barrier's_range_across_methods": {"eV": 0.41, "percent_of_their_mean": 52}, "zero-point_change_eV": 0.01, "other_saddles_that_slow_it": [{"over_r²SCAN's_highest_eV": {"r²SCAN": -0.17, "HSE06": -0.14, "DD-PBE0": -0.15, "HISS": 0.0}, "imaginary_wavenumber_cm⁻¹": 100, "zero-point_change_eV": 0.01, "prefactor_THz": {"100 °C": 4.5, "250 °C": 5.0, "400 °C": 5.2}}], "rates": {"100 °C": {"prefactor_THz": 5.3, "log10_of_the_rate_per_second": {"r²SCAN": -0.5, "HSE06": 2.2, "DD-PBE0": 2.1, "HISS": 4.7, "HSE06, relaxed": 2.2}, "range_in_decades": 5.2}, "250 °C": {"prefactor_THz": 6.1, "log10_of_the_rate_per_second": {"r²SCAN": 3.4, "HSE06": 5.3, "DD-PBE0": 5.2, "HISS": 6.9, "HSE06, relaxed": 5.3}, "range_in_decades": 3.6}, "400 °C": {"prefactor_THz": 6.6, "log10_of_the_rate_per_second": {"r²SCAN": 5.5, "HSE06": 7.0, "DD-PBE0": 6.9, "HISS": 8.2, "HSE06, relaxed": 6.9}, "range_in_decades": 2.7}}, "notes": ["At the end, relaxing in HSE06 led to another structure, with a move of 0.8 Å, so that has no value.", "Its rates count the other saddle given too, while the barrier and the prefactor beside them are those of r²SCAN's highest alone. A height over it is from single points at both saddles, as the search left them, with spin tested only at a narrow gap. Relaxed HSE06 takes HSE06's.", "Much of the cell rearranges on the way, so its barrier and prefactor may depend strongly on the cell's size."]}, {"hop": "Cl moves to another place", "its_move_Å": 3.44, "its_metals": {"kept": "none", "lost": "In2Zn", "gained": "In3"}, "saddles_on_the_way": 4, "film's_change": {"furthest_move": "Cl by 3.44 Å", "move_over_0.5_Å": "1 Cl, 22 O, 8 In and 8 Zn", "bonds_broken": "14 In–O and 6 Zn–O", "bonds_made": "11 In–O and 7 Zn–O"}, "saddle": {"its_unstable_mode_moves_most": "O", "its_anions": [{"atom": "Cl", "its_metals_(and_how_many_O_each_has)": "In at 2.51 Å (4 O), In at 2.56 Å (4 O), In at 2.82 Å (5 O)", "Bader_charge_e": -0.65}], "moving_O's_metals": "Zn at 1.88 Å (4 O), In at 2.16 Å (5 O), In at 2.46 Å (5 O)", "atoms_within_3.5_Å_of_the_moving_O_xyz": "O 0.00 0.00 0.00; Zn 1.69 0.31 0.77; In -1.75 -1.15 0.53; In 0.22 -1.10 -2.20; O -1.85 -0.60 -1.56; Zn -1.26 1.27 -2.05; In -0.18 2.68 0.53; Cl 1.41 -2.54 -0.08; O -1.83 2.21 -0.51; O 0.63 1.03 -2.66; O 1.79 2.36 0.13; O -2.01 -0.11 2.36; O 3.09 0.00 -0.56; Zn -0.26 0.39 3.11; O 1.75 0.38 2.67; O -0.93 -2.82 1.55; O -0.43 2.33 2.53", "imaginary_wavenumber_cm⁻¹": 114}, "end": {"it_is": "a chloride ion", "its_anions": [{"atom": "Cl", "its_metals_(and_how_many_O_each_has)": "In at 2.55 Å (5 O), In at 2.66 Å (4 O), In at 2.67 Å (5 O)", "Bader_charge_e": -0.66}]}, "end_over_the_start_eV": {"r²SCAN": 0.8, "HSE06": 0.58, "DD-PBE0": 0.59, "HISS": 0.26, "HSE06, relaxed": 0.59}, "barrier_eV": {"r²SCAN": 1.57, "HSE06": 1.36, "DD-PBE0": 1.37, "HISS": 1.1, "HSE06, relaxed": 1.38}, "barrier's_range_across_methods": {"eV": 0.48, "percent_of_their_mean": 35}, "zero-point_change_eV": 0.09, "rates": {"100 °C": {"prefactor_THz": 0.085, "log10_of_the_rate_per_second": {"r²SCAN": -10.3, "HSE06": -7.5, "DD-PBE0": -7.6, "HISS": -3.9, "HSE06, relaxed": -7.7}, "range_in_decades": 6.4}, "250 °C": {"prefactor_THz": 0.12, "log10_of_the_rate_per_second": {"r²SCAN": -4.1, "HSE06": -2.0, "DD-PBE0": -2.1, "HISS": 0.5, "HSE06, relaxed": -2.2}, "range_in_decades": 4.6}, "400 °C": {"prefactor_THz": 0.15, "log10_of_the_rate_per_second": {"r²SCAN": -0.6, "HSE06": 1.0, "DD-PBE0": 0.9, "HISS": 2.9, "HSE06, relaxed": 0.9}, "range_in_decades": 3.6}}, "notes": ["Much of the cell rearranges on the way, so its barrier and prefactor may depend strongly on the cell's size."]}], "barriers_of_the_other_hops_that_were_found,_in_r²SCAN_at_the_lower_cutoff_eV": [1.73, 1.97, 2.41, 3.49], "notes": ["While its hops were searched, it settled 0.41 eV under the first search's lowest form, in r²SCAN, and they start from there.", "r²SCAN's search also met a minimum 0.14 eV under the start, with the defect 5.2 Å away and 14 of the atoms moved by over 0.5 Å. That may be a gain of the film's own."]}], "note_on_the_runs": "A run of rough relaxations has up to four, with the time of all and the steps of the longest.", "run_times": ["rough r²SCAN relaxations of a search, in our DFT code, 18 runs (169 atoms): 206 to 1,116 s each on 4 vCPUs (AMD EPYC, AMD EPYC 9755, Intel Xeon).", "rough r²SCAN bands, with their saddles and descents, in our DFT code, 89 runs (169 atoms): 211 to 4,707 s each on 4 vCPUs (AMD EPYC, AMD EPYC 9755, Intel Xeon).", "r²SCAN saddle search and single point, in our DFT code, 2 runs (169 atoms): 245 to 317 s each on 8 vCPUs (AMD EPYC, Intel Xeon).", "single points in HSE06, DD-PBE0, HISS, with the search for lower states, in our DFT code, 4 runs (169 atoms): 39 to 43 s each on one H100.", "HSE06 saddle search and single point, in our DFT code, 2 runs (169 atoms): 29 to 38 s each on one H100.", "r²SCAN relaxation and single point, in our DFT code, 2 runs (169 atoms): 218 to 233 s each on 8 vCPUs (AMD EPYC).", "HSE06 relaxation and single point, in our DFT code, 2 runs (169 atoms): 23 to 25 s each on one H100.", "the whole cell's rough r²SCAN force constants, by finite differences, in our DFT code, 9 runs (169 atoms): 180 to 238 s each on one H100.", "single points in r²SCAN, HSE06, DD-PBE0, HISS, with the search for lower states, in our DFT code, 7 runs (169 atoms): 41 to 64 s each on one H100."]}